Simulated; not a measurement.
{"series": "Core-level shifts of the host's atoms around a guest on a site of Y next to Hf on a site of Y in bixbyite Y₂O₃", "what_changes": "the guest and the charge, and with them at times the shape or the kind of site", "about": "These values are gathered from the members' own records, and the series may have further members that aren't given here. A pair of members is compared in the methods that have both. The methods disagree on it if two put it in opposite orders, each by more than any stated margin, and it's otherwise too close to tell if one is within that margin. Signs are counted likewise. A percentage is null where the mean size is within the margin. Agreement between methods doesn't show that they're right.", "quantities": [{"quantity": "the O 1s shift of any O that is bonded to H, or else of the defect's own O, or else of the one whose bonds it changes most, or if our count of bonds finds none, of the one within 5.5 Å that has the largest initial-state shift, against its own site in the perfect crystal (or, if it's on none, the mean of the sites), in eV", "methods_and_checks": ["Each is a ΔSCF shift in VASP, with a whole core hole, on r²SCAN's structure in a cell of 160 sites, and is positive for a higher binding energy. A small v is a vacancy. This method missed its lab check: r²SCAN's shifts of hosts' atoms were a mean 56% off those measured for the same bonds at surfaces, at interfaces and in films, mostly too large at charged defects and too small at neutral ones, and its shifts of guests were 89% off. That of Si–H in silicon had the wrong sign, and no metal's line was checked."], "members": [{"member": "Al_Y–Hf_Y(+1)", "note": "The O is on or near a site of its own, 2.0 Å from the nearest part of the defect, and has 1 Hf at 2.05 Å and 2 Y at 2.21 to 2.26 Å. The site of Y that holds Al is of kind 2 of 2, which has 6 O at 2.25 to 2.33 Å in the perfect crystal. The site of Y that holds Hf is of kind 1 of 2, which has 6 O at 2.28 Å in the perfect crystal.", "r²SCAN": 0.07, "HSE06": 0.06, "PBEsol": 0.06}, {"member": "Al_Y–Hf_Y(-1)", "note": "The O is on or near a site of its own, 2.0 Å from the nearest part of the defect, and has 1 Hf at 1.97 Å and 2 Y at 2.20 to 2.29 Å. The empty site of Y is of kind 2 of 2, which has 6 O at 2.25 to 2.33 Å in the perfect crystal. The site of Y that holds Hf is of kind 1 of 2, which has 6 O at 2.28 Å in the perfect crystal.", "r²SCAN": -0.73, "HSE06": -0.75, "PBEsol": -0.67}, {"member": "Ca_Y–Hf_Y(0)", "note": "The O is on or near a site of its own, 2.1 Å from the nearest part of the defect, and has 1 Hf at 2.05 Å, 2 Y at 2.28 to 2.37 Å and 1 Ca at 2.46 Å. The site of Y that holds Hf is of kind 2 of 2, which has 6 O at 2.25 to 2.33 Å in the perfect crystal. The site of Y that holds Ca is of kind 1 of 2, which has 6 O at 2.28 Å in the perfect crystal. Another O's initial-state shift in r²SCAN is the other way, -0.34 eV against this one's +0.17.", "r²SCAN": 0.17, "HSE06": 0.17, "PBEsol": 0.14}, {"member": "Ge_Y–Hf_Y(-2)", "note": "The O is on or near a site of its own, 2.0 Å from the nearest part of the defect, and has 1 Hf at 1.97 Å and 2 Y at 2.20 to 2.31 Å. The site of Y that holds Hf is of kind 1 of 2, which has 6 O at 2.28 Å in the perfect crystal. The site of Y that holds Ge is of kind 2 of 2, which has 6 O at 2.25 to 2.33 Å in the perfect crystal.", "r²SCAN": -0.99, "HSE06": -1.0, "PBEsol": -0.91}, {"member": "Ge_Y–Hf_Y(0)", "note": "The O is on or near a site of its own, 2.1 Å from the nearest part of the defect, and has 1 Hf at 2.09 Å and 2 Y at 2.20 to 2.21 Å. The site of Y that holds Ge is of kind 1 of 2, which has 6 O at 2.28 Å in the perfect crystal. The site of Y that holds Hf is of kind 2 of 2, which has 6 O at 2.25 to 2.33 Å in the perfect crystal. Another O's initial-state shift in r²SCAN is the other way, +0.48 eV against this one's -0.23.", "r²SCAN": -0.35, "HSE06": -0.36, "PBEsol": -0.31}, {"member": "Hf_Y–Hf_Y(0)", "note": "The O is on or near a site of its own, 2.0 Å from the nearest part of the defect, and has 1 Hf at 2.02 Å and 2 Y at 2.24 to 2.30 Å. The site of Y that holds Hf is of kind 2 of 2, which has 6 O at 2.25 to 2.33 Å in the perfect crystal. The site of Y that holds Hf is of kind 2 of 2, which has 6 O at 2.25 to 2.33 Å in the perfect crystal. Another O's initial-state shift in r²SCAN is the other way, +0.37 eV against this one's -0.04.", "r²SCAN": -0.18, "HSE06": -0.18, "PBEsol": -0.19}], "agreement": {"margin": 0.1, "all methods": {"on_each_member's_sign": {"agree": 5, "disagree": 0, "too_close_to_tell": 1}, "on_each_pair's_order": {"agree": 14, "disagree": 0, "too_close_to_tell": 1}}, "HSE06 against r²SCAN": {"on_each_member's_sign": {"agree": 5, "disagree": 0, "too_close_to_tell": 1}, "on_each_pair's_order": {"agree": 14, "disagree": 0, "too_close_to_tell": 1}, "mean_difference": -0.00833, "mean_absolute_difference_as_percent_of_the_mean_size": 2.0, "mean_absolute_difference_in_changes_between_members_as_percent_of_their_mean_size": 1.6}, "PBEsol against r²SCAN": {"on_each_member's_sign": {"agree": 5, "disagree": 0, "too_close_to_tell": 1}, "on_each_pair's_order": {"agree": 14, "disagree": 0, "too_close_to_tell": 1}, "mean_difference": 0.0217, "mean_absolute_difference_as_percent_of_the_mean_size": 9.2, "mean_absolute_difference_in_changes_between_members_as_percent_of_their_mean_size": 9.7}}}]}